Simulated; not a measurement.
{"series": "The ideal strength of cubic perovskite crystals in tension along [1 1 1]", "what_changes": "the crystal", "about": "These values are gathered from the members' own records, and the series may have further members that aren't given here. A pair of members is compared in the methods that have both. The methods disagree on it if two put it in opposite orders, each by more than any stated margin, and it's otherwise too close to tell if one is within that margin. Signs are counted likewise. A percentage is null where the mean size is within the margin. Agreement between methods doesn't show that they're right.", "quantities": [{"quantity": "the peak stress, in GPa", "methods_and_checks": ["The ideal strength is the first peak of the true stress against the engineering strain, along a path that keeps the cell's periodicity and the symmetry that the load leaves. It is an upper bound for a crystal with no defects, and real ones usually fail far below it. Each functional followed its own path in VASP 6.6.1 (a patched build), but any value of HSE06's is an estimate from a single point. On the cases calculated so far, the main method missed its check against published measurements, most of them taken from abstracts or at second hand: the limit in tension should be at least the strength of the best whiskers, nanowires and sheets, and was 2.4 times that at the median of 31 axes. But it was over 10% below in 5, mostly fcc metals along [1 1 0], whose measurements are themselves doubtful. Over all, the order was right in 84% of the pairs whose measurements differ by over 30%."], "members": [{"member": "cubic perovskite KTaO3", "note": "In r²SCAN the path becomes unstable at about 0.8% strain and 2.19 GPa, which is 3% of its highest stress, by a soft phonon at Γ. Beyond that the crystal would leave this path. It may fail there, or turn into a less symmetric form that carries more, which wasn't followed. At the highest stress, r²SCAN has a state with moments of up to 0.46 μB that is 2.2 meV an atom lower. On the same structure its stress is about 73.4 GPa, against 76.9 without spin.", "r2SCAN": 76.9, "PBEsol": 72.6, "RPBE": 63.8, "HSE06": 84.2}, {"member": "cubic perovskite SrTiO3", "note": "In r²SCAN this structure is unstable, or nearly so, even with no load: its lowest phonon is 2.88i THz at Γ, and its stiffness's least eigenvalue 123 GPa. So the values are those of a crystal that may distort only as far as its cell and symmetry allow. The peak is far out, so a distortion that the path forbids may well set in much earlier. At the highest stress, r²SCAN has a state with moments of up to 0.32 μB that is 1.0 meV an atom lower. On the same structure its stress is about 58.9 GPa, against 61.1 without spin.", "r2SCAN": 61.1, "PBEsol": 57.9, "RPBE": 50.5, "HSE06": 66.3}, {"member": "cubic perovskite BaZrO3", "note": "In r²SCAN the path becomes unstable at about 6.9% strain and 14.3 GPa, which is 26% of its highest stress, by a soft phonon at Γ. Beyond that the crystal would leave this path. It may fail there, or turn into a less symmetric form that carries more, which wasn't followed.", "r2SCAN": 55.7, "PBEsol": 53.3, "RPBE": 47.1, "HSE06": 59.6}, {"member": "cubic perovskite BaSnO3", "note": "In r²SCAN the path becomes unstable at about 10.2% strain and 21.3 GPa, which is 55% of its highest stress, by a soft phonon at q = (0, 0.5, 0.5). Beyond that the crystal would leave this path. It may fail there, or turn into a less symmetric form that carries more, which wasn't followed.", "r2SCAN": 38.9, "PBEsol": 35.2, "RPBE": 28.8, "HSE06": 43.0}], "agreement": {"margin": 0.2, "all methods": {"on_each_member's_sign": {"agree": 4, "disagree": 0}, "on_each_pair's_order": {"agree": 6, "disagree": 0}}, "PBEsol against r2SCAN": {"on_each_member's_sign": {"agree": 4, "disagree": 0}, "on_each_pair's_order": {"agree": 6, "disagree": 0}, "mean_difference": -3.4, "mean_absolute_difference_as_percent_of_the_mean_size": 5.8, "mean_absolute_difference_in_changes_between_members_as_percent_of_their_mean_size": 5.2}, "RPBE against r2SCAN": {"on_each_member's_sign": {"agree": 4, "disagree": 0}, "on_each_pair's_order": {"agree": 6, "disagree": 0}, "mean_difference": -10.6, "mean_absolute_difference_as_percent_of_the_mean_size": 18.2, "mean_absolute_difference_in_changes_between_members_as_percent_of_their_mean_size": 11.7}, "HSE06 against r2SCAN": {"on_each_member's_sign": {"agree": 4, "disagree": 0}, "on_each_pair's_order": {"agree": 6, "disagree": 0}, "mean_difference": 5.12, "mean_absolute_difference_as_percent_of_the_mean_size": 8.8, "mean_absolute_difference_in_changes_between_members_as_percent_of_their_mean_size": 9.5}}}, {"quantity": "the strain at the peak, in per cent", "methods_and_checks": ["The ideal strength is the first peak of the true stress against the engineering strain, along a path that keeps the cell's periodicity and the symmetry that the load leaves. It is an upper bound for a crystal with no defects, and real ones usually fail far below it. Each functional followed its own path in VASP 6.6.1 (a patched build), but any value of HSE06's is an estimate from a single point. On the cases calculated so far, the main method missed its check against published measurements, most of them taken from abstracts or at second hand: the limit in tension should be at least the strength of the best whiskers, nanowires and sheets, and was 2.4 times that at the median of 31 axes. But it was over 10% below in 5, mostly fcc metals along [1 1 0], whose measurements are themselves doubtful. Over all, the order was right in 84% of the pairs whose measurements differ by over 30%."], "members": [{"member": "cubic perovskite KTaO3", "note": "In r²SCAN the path becomes unstable at about 0.8% strain and 2.19 GPa, which is 3% of its highest stress, by a soft phonon at Γ. Beyond that the crystal would leave this path. It may fail there, or turn into a less symmetric form that carries more, which wasn't followed. At the highest stress, r²SCAN has a state with moments of up to 0.46 μB that is 2.2 meV an atom lower. On the same structure its stress is about 73.4 GPa, against 76.9 without spin.", "r2SCAN": 50.0, "PBEsol": 47.5, "RPBE": 47.5}, {"member": "cubic perovskite SrTiO3", "note": "In r²SCAN this structure is unstable, or nearly so, even with no load: its lowest phonon is 2.88i THz at Γ, and its stiffness's least eigenvalue 123 GPa. So the values are those of a crystal that may distort only as far as its cell and symmetry allow. The peak is far out, so a distortion that the path forbids may well set in much earlier. At the highest stress, r²SCAN has a state with moments of up to 0.32 μB that is 1.0 meV an atom lower. On the same structure its stress is about 58.9 GPa, against 61.1 without spin.", "r2SCAN": 45.0, "PBEsol": 45.0, "RPBE": 45.0}, {"member": "cubic perovskite BaZrO3", "note": "In r²SCAN the path becomes unstable at about 6.9% strain and 14.3 GPa, which is 26% of its highest stress, by a soft phonon at Γ. Beyond that the crystal would leave this path. It may fail there, or turn into a less symmetric form that carries more, which wasn't followed.", "r2SCAN": 52.5, "PBEsol": 50.0, "RPBE": 50.0}, {"member": "cubic perovskite BaSnO3", "note": "In r²SCAN the path becomes unstable at about 10.2% strain and 21.3 GPa, which is 55% of its highest stress, by a soft phonon at q = (0, 0.5, 0.5). Beyond that the crystal would leave this path. It may fail there, or turn into a less symmetric form that carries more, which wasn't followed.", "r2SCAN": 35.0, "PBEsol": 32.5, "RPBE": 30.0}], "agreement": {"margin": 2.0, "all methods": {"on_each_member's_sign": {"agree": 4, "disagree": 0}, "on_each_pair's_order": {"agree": 6, "disagree": 0}}, "PBEsol against r2SCAN": {"on_each_member's_sign": {"agree": 4, "disagree": 0}, "on_each_pair's_order": {"agree": 6, "disagree": 0}, "mean_difference": -1.88, "mean_absolute_difference_as_percent_of_the_mean_size": 4.1, "mean_absolute_difference_in_changes_between_members_as_percent_of_their_mean_size": 13.0}, "RPBE against r2SCAN": {"on_each_member's_sign": {"agree": 4, "disagree": 0}, "on_each_pair's_order": {"agree": 6, "disagree": 0}, "mean_difference": -2.5, "mean_absolute_difference_as_percent_of_the_mean_size": 5.5, "mean_absolute_difference_in_changes_between_members_as_percent_of_their_mean_size": 26.1}}}]}